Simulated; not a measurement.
{"formula": "Sn(AsO4)F", "space_group": "Pnma", "property": "dielectric response", "method": {"name": "r²SCAN perturbation theory, at 0 K", "program": "dft", "known_error": "In our tests against measurements, in r²SCAN, electronic permittivities of main-group and closed-shell compounds were typically 4% too high (65 crystals), and static ones under 20 were 4% off (85, mostly measured at room temperature)."}, "notes": ["The indices and the reflectance, at normal incidence, hold well below the gap and above the vibrations, and the polarisability is by Clausius and Mossotti's relation. A single permittivity is a mean over directions, and the single index and the reflectance follow from the mean electronic permittivity. The principal indices are listed lowest first, and the birefringence is their spread.", "Tensors have x along a and y in the plane of a and b, and a Born tensor is that of the atom at its site's listed position, with a row for each direction of the field. An element's sites are numbered in the structure's order.", "The listed frequencies are harmonic, at Γ and transverse, with each degenerate set given once. Stability away from Γ wasn't calculated.", "The values leave out spin–orbit coupling.", "The remaining notes are on the crystal's structure and ground state.", "The gap in r²SCAN is typically 20 to 30% too narrow, by our tests."], "caution": "Some of these results are doubtful; see the notes after them.", "structure": {"cell": {"a": 7.867, "b": 6.596, "c": 7.503}, "sites": [["Sn", "4c", 0.1234, 0.25, 0.2479], ["As", "4c", 0.3732, 0.25, 0.8711], ["O", "4c", 0.0532, 0.25, 0.5062], ["O", "4c", 0.1934, 0.25, 0.9911], ["O", "8d", 0.1262, 0.5519, 0.2312], ["F", "4c", 0.3732, 0.25, 0.3324]], "relaxed_in": "r²SCAN", "starting_structure": "a guess, made by putting other elements into another crystal's structure, and relaxing or resizing it with learned potentials"}, "values": {"static_permittivity": 6.95, "electronic_permittivity": 2.97, "ionic_permittivity": 3.99, "refractive_index": 1.72, "principal_refractive_indices": [1.674, 1.714, 1.777], "birefringence": 0.102, "reflectance_below_the_gap": 0.07, "electronic_polarisability_Å3_per_formula_unit": 9.2, "static_permittivity_tensor": [[7.52, 0, 0], [0, 8.16, 0], [0, 0, 5.18]], "electronic_permittivity_tensor": [[2.8, 0, 0], [0, 3.16, 0], [0, 0, 2.94]], "born_charges_e": [{"site": "Sn", "mean": 4.31, "tensor": [[4.26, 0, -0.88], [0, 4.64, 0], [-0.34, 0, 4.03]]}, {"site": "As", "mean": 3.68, "tensor": [[3.48, 0, 0.01], [0, 3.96, 0], [-0.33, 0, 3.61]]}, {"site": "O1", "mean": -1.64, "tensor": [[-1.79, 0, 0.92], [0, -1.19, 0], [0.72, 0, -1.93]]}, {"site": "O2", "mean": -1.69, "tensor": [[-1.76, 0, 0.88], [0, -1.06, 0], [1.02, 0, -2.24]]}, {"site": "O3", "mean": -1.7, "tensor": [[-1.0, -0.02, 0.09], [-0.02, -2.78, -0.66], [0.01, -0.68, -1.31]]}, {"site": "F", "mean": -1.28, "tensor": [[-2.2, 0, 0.01], [0, -0.79, 0], [0.29, 0, -0.84]]}], "infrared_active_frequencies_cm-1": [99, 118, 146, 155, 157, 168, 200, 203, 219, 232, 238, 248, 288, 325, 329, 409, 413, 430, 459, 459, 469, 479, 487, 497, 851, 873, 877, 906, 927, 964, 974], "permittivity_that_each_adds": [0.08, 0.0, 0.0, 0.48, 0.07, 0.18, 0.98, 0.01, 0.0, 0.59, 0.02, 0.0, 0.14, 0.06, 0.15, 0.25, 0.0, 0.09, 0.0, 0.15, 0.04, 0.02, 0.0, 0.09, 0.12, 0.12, 0.25, 0.07, 0.0, 0.0, 0.0], "other_optical_frequencies_cm-1": [16, 62, 68, 71, 77, 85, 94, 109, 113, 114, 127, 151, 170, 175, 184, 192, 199, 203, 205, 225, 247, 248, 273, 279, 279, 295, 321, 328, 363, 364, 394, 410, 429, 430, 438, 462, 462, 470, 484, 493, 503, 822, 839, 875, 879, 879, 884, 927, 960, 963], "highest_polar_longitudinal_frequency_cm-1": 984}, "ground_state": {"method": "r²SCAN", "program": "dft", "energy_above_hull_meV_per_atom": 0, "magnetic_order": "none"}, "notes_on_the_results": {"notes": ["Of the 3.99 that the ions add to the mean permittivity, 0.98 comes from the vibration at 200 cm⁻¹ (kinetic energy 58% F, 25% O and 17% Sn), 0.59 from that at 232 cm⁻¹ (75% O and 20% Sn) and 0.48 from that at 155 cm⁻¹ (41% Sn, 37% O and 21% As). The polar vibrations' mean frequency, weighted by what each adds and taken over inverse squares, is 231 cm⁻¹. That leaves out those under 155 cm⁻¹, which together add only 0.09.", "The lowest optical vibration's kinetic energy is 59% O, 23% Sn and 12% F, and the highest one's 88% O and 12% As.", "The lowest frequency is too near zero to tell whether the crystal would distort, since for such a vibration a real one under 20 cm⁻¹ can't be told from an imaginary one.", "The structure's symmetry forbids piezoelectricity."]}, "run_times": {"this_property": ["r²SCAN DFPT Γ-point phonons, permittivity and Born charges with their ground state (28 atoms, 36 k-points, further k-points of its own for the field's response): 87 s on 16 vCPUs (AMD EPYC)."]}}